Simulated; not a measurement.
{"formula": "SrReO2N", "space_group": "Pmma", "property": "plasma frequency and Fermi velocity", "method": {"name": "r²SCAN", "program": "The DFT code and BoltzTraP2 26.3.1", "known_error": "In our tests on 28 metals, its plasma frequencies missed the measured ones by 13% in the median and were mostly too high, most of all in the magnets Fe and FeSn, at 1.7 and 2.6 times the measured."}, "notes": ["BoltzTraP2 interpolated the bands from 294 irreducible k-points. The sums over the Fermi surface are at 300 K, without spin–orbit coupling. The plasma frequency is Drude's, unscreened. All electrons are taken to have one mean free path λ, which isn't calculated. Correlations that make electrons heavier are left out."], "structure": {"cell": {"a": 5.557, "b": 3.959, "c": 5.595}, "sites": [["Sr", "2e", 0.25, 0, 0.2206], ["Re", "2f", 0.25, 0.5, 0.7193], ["O", "2b", 0, 0.5, 0], ["O", "2e", 0.25, 0, 0.7595], ["N", "2d", 0, 0.5, 0.5]], "relaxed_in": "r²SCAN", "starting_structure": "a guess, made by putting other elements into another crystal's structure, and relaxing or resizing it with learned potentials"}, "values": {"plasma_frequency_eV": 4.06, "rms_fermi_velocity_1e5_m_per_s": 5.7, "resistivity_times_mean_free_path_1e-16_ohm_m2": 17.9, "lowest_plasma_frequency_eV": 1.85, "highest_plasma_frequency_eV": 5.02, "resistivity_times_mean_free_path_along_best_axis_1e-16_ohm_m2": 10.7, "resistivity_times_mean_free_path_along_worst_axis_1e-16_ohm_m2": 107}, "ground_state": {"method": "r²SCAN", "program": "dft", "energy_above_hull_meV_per_atom": 0, "magnetic_order": "none"}, "notes_on_the_results": {"notes": ["The plasma frequency is 5.02 eV along a, 4.57 along b and 1.85 along c, with a root mean square of 4.06. On their own k-mesh, these sums have 0.24 states per eV and atom at the Fermi level.", "The resistivity times λ is 10.7 × 10⁻¹⁶ Ω m² along b, 15.6 along a and 107 along c, with a harmonic mean of 17.9."]}, "run_times": {"this_property": ["r²SCAN single point with band energies (10 atoms, 350 k-points, bands at 112 k-points): 12 s on 4 vCPUs (AMD EPYC).", "r²SCAN single point with band energies, 2 runs (10 atoms, 350 k-points): 6 s (bands at 320 k-points) and 7 s (bands at 294 k-points) on 16 vCPUs (AMD EPYC).", "BoltzTraP2, band interpolation and Boltzmann transport, 2 runs (10 atoms, 3 bands): 6 s (112 irreducible k-points) and 7 s (294 irreducible k-points) on 4 vCPUs (AMD EPYC).", "Together these used 5.1 vCPU-minutes."]}}